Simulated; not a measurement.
{"series": "Wet etching by H₂O₂ with HF, as an oxidant, with 3 further water molecules: MH₂ with two M′H₃ groups, one of which leaves", "what_changes": "the elements M and M′", "about": "These values are gathered from the members' own records, and the series may have further members that aren't given here. A pair of members is compared in the methods that have both. The methods disagree on it if two put it in opposite orders, each by more than any stated margin, and it's otherwise too close to tell if one is within that margin. Signs are counted likewise. A percentage is null where the mean size is within the margin. Agreement between methods doesn't show that they're right.", "quantities": [{"quantity": "the free-energy barrier at 25 °C, in kJ/mol, as the largest rise from the separate reactants, their complex or an intermediate", "methods_and_checks": ["Each cluster is a free molecule, whose name gives the bond that breaks after a dash, or as atoms 1 and 2 of its SMILES, and one step's rate isn't a film's etch rate. The functionals' values are def2-TZVPD single points by PySCF 2.15.1, in SMD water unless another continuum is named, on B3LYP-D4's structures, which a learned potential proposed, and with B3LYP-D4's vibrations. Any CCSD(T) is Psi4 1.11's DLPNO, with MP2's correction to the basis limit and ωB97M-V's solvation. The separate reactants are the cluster alone, and the etchant with its waters, each at 1 mol/L but for water, which is pure. Every method's barrier is along the path whose top is the lowest found by ωB97M-V, though it may start from a minimum beside that path, and every method's highest free energy is on that same path, which needn't be the lowest by the other methods. These calculations missed their check against measurements. ωB97M-V's barriers are 13 kJ/mol (17%) off on average for molecules in water, and order 49 of 53 clearly different pairs rightly, but its differences are about as far off as the measured ones are large. Against films' etch rates it's 27 kJ/mol (30%) off for Si, Ge and their compounds, and 44 (54%) too low for metals' oxides. It orders only 24 of 35 clear pairs of films rightly, and wrongly makes nitride faster than silica in dilute HF, and Ge slower than Si in H₂O₂.", "In our oxidations by peroxides, ωB97M-V is on average 14 kJ/mol (about 12% of the barrier) above CCSD(T) at 100 highest saddles whose O–O is over 1.7 Å, by up to 49, but on average level with it at 292 shorter ones. So a barrier with a long O–O is probably too high, and its choice between two mechanisms with unlike O–O lengths is unreliable.", "The products' complex is the lowest oxidised form that was found, which may lie further steps beyond the last saddle.", "The etchant's parts start together, and the cost of bringing them together from a dilute bath is left out."], "members": [{"member": "SiH₂(SiH₃)–SiH₃", "note": "Oxidation in one step. Its zero leaves out the coming together of HF and H₂O₂ from a dilute bath, whose free energy is +10 kJ/mol by ωB97M-V at 1 mol/L, from three waters round each.", "ωB97M-V": 129.9, "PBE0-D3(BJ)": 114.5, "r²SCAN-D4": 80.7, "LC-ωPBE-D3(BJ)": 151.1, "CCSD(T)": 125.6, "ωB97M-V in C-PCM": 136.3}, {"member": "SiH₂(GeH₃)–GeH₃", "note": "Oxidation in one step. Its zero leaves out the coming together of HF and H₂O₂ from a dilute bath, whose free energy is +10 kJ/mol by ωB97M-V at 1 mol/L, from three waters round each.", "ωB97M-V": 133.3, "PBE0-D3(BJ)": 113.7, "r²SCAN-D4": 81.1, "LC-ωPBE-D3(BJ)": 153.3, "ωB97M-V in C-PCM": 140.2}, {"member": "GeH₂(SiH₃)–SiH₃", "note": "Oxidation in one step. Its zero leaves out the coming together of HF and H₂O₂ from a dilute bath, whose free energy is +10 kJ/mol by ωB97M-V at 1 mol/L, from three waters round each.", "ωB97M-V": 118.4, "PBE0-D3(BJ)": 110.1, "r²SCAN-D4": 86.3, "LC-ωPBE-D3(BJ)": 134.4, "ωB97M-V in C-PCM": 127.5}, {"member": "GeH₂(GeH₃)–GeH₃", "note": "Oxidation in one step. Its zero leaves out the coming together of HF and H₂O₂ from a dilute bath, whose free energy is +10 kJ/mol by ωB97M-V at 1 mol/L, from three waters round each. Its record lists a doubt.", "ωB97M-V": 165.7, "PBE0-D3(BJ)": 142.0, "r²SCAN-D4": 101.0, "LC-ωPBE-D3(BJ)": 192.4, "ωB97M-V in C-PCM": 168.1}], "agreement": {"margin": 4.0, "all methods": {"on_each_member's_sign": {"agree": 4, "disagree": 0}, "on_each_pair's_order": {"agree": 3, "disagree": 2, "too_close_to_tell": 1}}, "PBE0-D3(BJ) against ωB97M-V": {"on_each_member's_sign": {"agree": 4, "disagree": 0}, "on_each_pair's_order": {"agree": 4, "disagree": 0, "too_close_to_tell": 2}, "mean_difference": -16.8, "mean_absolute_difference_as_percent_of_the_mean_size": 12.2, "mean_absolute_difference_in_changes_between_members_as_percent_of_their_mean_size": 34.7}, "r²SCAN-D4 against ωB97M-V": {"on_each_member's_sign": {"agree": 4, "disagree": 0}, "on_each_pair's_order": {"agree": 3, "disagree": 2, "too_close_to_tell": 1}, "mean_difference": -49.6, "mean_absolute_difference_as_percent_of_the_mean_size": 36.2, "mean_absolute_difference_in_changes_between_members_as_percent_of_their_mean_size": 69.4}, "LC-ωPBE-D3(BJ) against ωB97M-V": {"on_each_member's_sign": {"agree": 4, "disagree": 0}, "on_each_pair's_order": {"agree": 5, "disagree": 0, "too_close_to_tell": 1}, "mean_difference": 21.0, "mean_absolute_difference_as_percent_of_the_mean_size": 15.3, "mean_absolute_difference_in_changes_between_members_as_percent_of_their_mean_size": 22.9}, "ωB97M-V in C-PCM against ωB97M-V": {"on_each_member's_sign": {"agree": 4, "disagree": 0}, "on_each_pair's_order": {"agree": 5, "disagree": 0, "too_close_to_tell": 1}, "mean_difference": 6.2, "mean_absolute_difference_as_percent_of_the_mean_size": 4.5, "mean_absolute_difference_in_changes_between_members_as_percent_of_their_mean_size": 14.2}}}, {"quantity": "the path's highest free energy above the separate reactants at 25 °C, in kJ/mol", "methods_and_checks": ["Each cluster is a free molecule, whose name gives the bond that breaks after a dash, or as atoms 1 and 2 of its SMILES, and one step's rate isn't a film's etch rate. The functionals' values are def2-TZVPD single points by PySCF 2.15.1, in SMD water unless another continuum is named, on B3LYP-D4's structures, which a learned potential proposed, and with B3LYP-D4's vibrations. Any CCSD(T) is Psi4 1.11's DLPNO, with MP2's correction to the basis limit and ωB97M-V's solvation. The separate reactants are the cluster alone, and the etchant with its waters, each at 1 mol/L but for water, which is pure. Every method's barrier is along the path whose top is the lowest found by ωB97M-V, though it may start from a minimum beside that path, and every method's highest free energy is on that same path, which needn't be the lowest by the other methods. These calculations missed their check against measurements. ωB97M-V's barriers are 13 kJ/mol (17%) off on average for molecules in water, and order 49 of 53 clearly different pairs rightly, but its differences are about as far off as the measured ones are large. Against films' etch rates it's 27 kJ/mol (30%) off for Si, Ge and their compounds, and 44 (54%) too low for metals' oxides. It orders only 24 of 35 clear pairs of films rightly, and wrongly makes nitride faster than silica in dilute HF, and Ge slower than Si in H₂O₂.", "In our oxidations by peroxides, ωB97M-V is on average 14 kJ/mol (about 12% of the barrier) above CCSD(T) at 100 highest saddles whose O–O is over 1.7 Å, by up to 49, but on average level with it at 292 shorter ones. So a barrier with a long O–O is probably too high, and its choice between two mechanisms with unlike O–O lengths is unreliable.", "The products' complex is the lowest oxidised form that was found, which may lie further steps beyond the last saddle.", "The etchant's parts start together, and the cost of bringing them together from a dilute bath is left out."], "members": [{"member": "SiH₂(SiH₃)–SiH₃", "ωB97M-V": 129.9, "PBE0-D3(BJ)": 114.5, "r²SCAN-D4": 80.7, "LC-ωPBE-D3(BJ)": 151.1, "CCSD(T)": 125.6, "ωB97M-V in C-PCM": 136.3}, {"member": "SiH₂(GeH₃)–GeH₃", "ωB97M-V": 133.3, "PBE0-D3(BJ)": 113.7, "r²SCAN-D4": 81.1, "LC-ωPBE-D3(BJ)": 153.3, "ωB97M-V in C-PCM": 140.2}, {"member": "GeH₂(SiH₃)–SiH₃", "ωB97M-V": 118.4, "PBE0-D3(BJ)": 110.1, "r²SCAN-D4": 86.3, "LC-ωPBE-D3(BJ)": 134.4, "ωB97M-V in C-PCM": 127.5}, {"member": "GeH₂(GeH₃)–GeH₃", "ωB97M-V": 165.7, "PBE0-D3(BJ)": 142.0, "r²SCAN-D4": 101.0, "LC-ωPBE-D3(BJ)": 192.4, "ωB97M-V in C-PCM": 168.1}], "agreement": {"margin": 4.0, "all methods": {"on_each_member's_sign": {"agree": 4, "disagree": 0}, "on_each_pair's_order": {"agree": 3, "disagree": 2, "too_close_to_tell": 1}}, "PBE0-D3(BJ) against ωB97M-V": {"on_each_member's_sign": {"agree": 4, "disagree": 0}, "on_each_pair's_order": {"agree": 4, "disagree": 0, "too_close_to_tell": 2}, "mean_difference": -16.8, "mean_absolute_difference_as_percent_of_the_mean_size": 12.2, "mean_absolute_difference_in_changes_between_members_as_percent_of_their_mean_size": 34.7}, "r²SCAN-D4 against ωB97M-V": {"on_each_member's_sign": {"agree": 4, "disagree": 0}, "on_each_pair's_order": {"agree": 3, "disagree": 2, "too_close_to_tell": 1}, "mean_difference": -49.6, "mean_absolute_difference_as_percent_of_the_mean_size": 36.2, "mean_absolute_difference_in_changes_between_members_as_percent_of_their_mean_size": 69.4}, "LC-ωPBE-D3(BJ) against ωB97M-V": {"on_each_member's_sign": {"agree": 4, "disagree": 0}, "on_each_pair's_order": {"agree": 5, "disagree": 0, "too_close_to_tell": 1}, "mean_difference": 21.0, "mean_absolute_difference_as_percent_of_the_mean_size": 15.3, "mean_absolute_difference_in_changes_between_members_as_percent_of_their_mean_size": 22.9}, "ωB97M-V in C-PCM against ωB97M-V": {"on_each_member's_sign": {"agree": 4, "disagree": 0}, "on_each_pair's_order": {"agree": 5, "disagree": 0, "too_close_to_tell": 1}, "mean_difference": 6.2, "mean_absolute_difference_as_percent_of_the_mean_size": 4.5, "mean_absolute_difference_in_changes_between_members_as_percent_of_their_mean_size": 14.2}}}]}